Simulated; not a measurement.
{"formula": "ScMn2Sn2", "space_group": "I4/mmm", "property": "magnetocrystalline anisotropy and orbital moments", "method": {"name": "r²SCAN with spin–orbit coupling, in the projected form, by second variation, summed by tetrahedra", "program": "dft", "known_error": "On 20 ferromagnetic metals in our tests, given their measured structures and orders, it had the measured easy direction for 16 and the anisotropy constant within a factor of two for 10, but another order can reverse its sign. r²SCAN has no unique form for spins that can tilt. On 60 random magnets with small cells, in the DFT code but with smearing, older PAW data and coarser k-meshes, the spin–orbit part in its multicollinear form, which we trust less, differed from the projected form's by a median of 21%, and had the other sign for 6. In the projected form, second variation came within 10% of self-consistent runs for 56 of the 58 of those that had both."}, "notes": ["The anisotropy is for 0 K, and includes the dipolar energy. We haven't tested the orbital moments against measurements.", "The remaining notes are on the crystal's structure and ground state.", "r²SCAN can give a metal moments that are too large, or that the real one lacks, and can choose the wrong order.", "r²SCAN's large moments on Mn made several metals' volumes over 5% too large in our tests."], "values": {"anisotropy_constant_MJ_per_m3": -1.14, "anisotropy_energy_meV_per_magnetic_atom": -0.38, "easy_plane_at_right_angles_to": "c", "direction_is_clear_of_the_k_point_error": true, "field_that_turns_it_out_of_the_plane_T": 3.4, "spin_magnetisation_T": 0.84, "orbital_moments_μB": {"spins along c": {"Sc": 0.005, "Mn": 0.015, "Sn": 0.003}, "spins along a": {"Sc": -0.011, "Mn": 0.019, "Sn": 0.002}}}, "structure": {"cell": {"a": 4.157, "c": 12.336}, "sites": [["Sc", "2a", 0, 0, 0], ["Mn", "4d", 0, 0.5, 0.25], ["Sn", "4e", 0, 0, 0.3897]], "relaxed_in": "r²SCAN", "starting_structure": "a guess, made by putting other elements into a known structure and scaling its cell"}, "ground_state": {"method": "r²SCAN", "program": "dft", "energy_above_hull_meV_per_atom": 163, "magnetic_order": "ferromagnetic"}, "notes_on_the_results": {"notes": ["Spin–orbit coupling is added to the collinear state by second variation. In r²SCAN the spin moments within atomic spheres are Sc −0.09, Mn 3.92, Sn −0.08 μB.", "The spins lie in the plane at right angles to c. Along c they cost 0.380 meV per magnetic atom more, so K = −1.14 MJ/m³, to within about 0.05 from the k-points and how they are summed.", "In meV per magnetic atom, the energy along a less that along c is made of −0.240 from spin–orbit coupling in second variation with smearing, −0.007 from removing the smearing and −0.133 from the dipolar fields between the atoms (without a sample's shape). Half the change in each element's spin–orbit energy is Sc −0.005, Mn −0.099, Sn −0.125. That splits what two elements cause together equally between them, and would add up to the first part if second order were exact.", "Orbital moments are means over a site's atoms, projected on orthogonalised (Löwdin) atomic orbitals, in second variation, and positive where parallel to the atom's spin.", "As a magnet it has no easy axis, and so no magnetic hardness.", "The dipolar part is summed over the spin density of the run without spin–orbit coupling. It leaves out each atom's field on itself, taking an atom to be all the points that lie nearest to it. With touching spheres as the atoms, it would be −0.132 meV per magnetic atom, in place of −0.133.", "In its projected form, r²SCAN sees the spin density only along the direction that is being tested, so a tilt of the spins away from that direction has no exchange field.", "The finest k-mesh has 3,888 points. The directions' energies are summed on it by tetrahedra, which have no smearing but converge more slowly with the k-mesh. The density, the spin and orbital moments and the elements' shares have a Gaussian smearing of 0.1 eV. The PAW data and the cutoff, of 528 eV, are the defaults of the DFT code."]}, "run_times": {"this_property": ["r²SCAN single point (5 atoms, 486 k-points, spin-polarised): 17 s on 4 vCPUs (Intel Xeon).", "NumPy and SciPy, dipolar sum over the spin density: 3 s on 4 vCPUs (Intel Xeon).", "r²SCAN single point with force-theorem magnetic anisotropy, continued from the converged state (5 atoms, 486 k-points, 3,888-point k-mesh for the non-self-consistent bands, spin-polarised): 1.8 min on 4 vCPUs (Intel Xeon).", "Together these used 8.7 vCPU-minutes."]}}